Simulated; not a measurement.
{"formula": "V6MnNi", "space_group": "Pm-3", "property": "magnetic ground state among collinear orders", "method": {"name": "r²SCAN", "program": "dft", "known_error": "On metals of V to Ni other than oxides and halides in our tests, it told rightly whether a magnet has a net moment or is an antiferromagnet in 82 of 96, made strong magnets' net moments 14% too large on average, and gave moments to 13 of 22 that have no magnetic order. Its competing phases and elements may have used any of our builds. Put on one zero, their energies agreed within 0.13 meV per atom in nine of ten, but about one magnetic run in fifty ended in another state."}, "notes": ["The moments are spins alone, and a site's is that within a sphere whose radius is about 0.4 of its atom's shortest bond.", "The polarisation is averaged over about 0.1 eV.", "Moments that are too large can reverse the polarisation's sign, as they do in iron.", "In our tests r²SCAN made most magnetic metals' net moments too large, a few by over half. A weak moment can be several times too large, and even a large one may not be real."], "caution": "Some of these results are doubtful; see the notes after them.", "values": {"magnetic_order": "ferrimagnetic", "kind_of_order_is_decided_in_this_method": true, "net_moment_μB_per_formula_unit": 0.08, "magnetisation_T": 0.009, "site_moments_μB": {"V": 0.27, "Mn": -2.17, "Ni": 0.13}, "spin_polarisation_at_fermi_level_percent": 31, "list_of_orders": [{"order": "parallel spins on Mn with V opposed", "energy_meV_per_magnetic_atom": 0}, {"order": "spins opposed in 1/3 of the Mn–Mn pairs at 4.66 Å", "energy_meV_per_magnetic_atom": 44}, {"order": "spins opposed in all of the Mn–Mn pairs at 4.66 Å", "energy_meV_per_magnetic_atom": 66}, {"order": "no moments", "energy_meV_per_magnetic_atom": 118}]}, "structure": {"cell": {"a": 4.662}, "sites": [["V", "6f", 0.2491, 0, 0.5], ["Mn", "1a", 0, 0, 0], ["Ni", "1b", 0.5, 0.5, 0.5]], "relaxed_in": "r²SCAN", "starting_structure": "a guess, made by putting other elements into another crystal's structure, and relaxing or resizing it with learned potentials"}, "ground_state": {"method": "r²SCAN", "program": "dft", "energy_above_hull_meV_per_atom": 21}, "notes_on_the_results": {"notes": ["By their coarse meshes of k-points, the list's energies can be several meV off.", "This is the lowest state found from 15 collinear starts. The list's distances and energies, per Mn, are from rougher runs with fewer k-points, on the structure relaxed from parallel spins. With the two compared states relaxed and with the full k-points, the best other state whose large spins aren't parallel lies 44 meV per Mn higher."]}}